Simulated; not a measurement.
{"material": "Pmc2₁ ScAlN₂(010) [wurtzite (10-10)] on R3m GeTe(11-20)", "family": "junctions of semiconductors and insulators", "design": {"substrate": "GeTe", "film": "ScAlN2", "fit": 1}, "method": "One abrupt interface between two stoichiometric slabs in vacuum, at 0 K, with the film strained to the substrate. Indices are on the axes of each space group's standard setting. Each crystal was relaxed beforehand in r²SCAN+rVV10 in VASP. The learned potential PET-MAD ranked its faces and endings, and with D3 chose the arrangement, and but for magnetic metals and some other magnets set the film's thinning and inner displacements and each slab's far face, which DFT holds as they are. r²SCAN+rVV10 in our DFT code (PAW, 480 eV, dipole correction) relaxed up to 6 Å on each side of the interface, and the same atoms of each slab alone, for up to three pairs of endings. The values are those of the pair with the highest work of separation less the cost of its two cuts, which is the potential's less what the bare slabs gain in DFT. Band edges are those of the unstrained bulk crystals in HSE06, plus any spin–orbit shift, lined up by the atoms' potentials in each slab's middle, and followed to the interface along any field there. The spin–orbit shifts of GeTe are HSE06's own, on that build. They're how far the whole zone's edges move, against the mean potential, when the coupling is turned on.", "check_against_measurements": {"summary": "The valence offsets were compared with published measurements on 103 pairs, whatever face was measured, and the conduction offsets on 40, many of them derived from measured gaps. They were 0.91 and 0.93 eV off (root mean square). Half of the valence offsets were within 0.38 eV, but 19 missed by over 1 eV, and the worst by 3.9 eV. Sorted afterwards, those with a face that is said to be made neutral by a partly filled plane, or with a warning of a field, did no better than predicting no change, and those with a gap of over 6 eV were about 1.2 eV off. The work and the dipole are unchecked. About a fifth of the library was added after this comparison: most of its magnets, ordered alloys and semimetals, every crystal of over 24 atoms, and those with Pr, Nd or a noble gas.", "properties": {"valence offset": {"bar": "missed, with a mean error in a change of 0.92 eV, against a bar of 0.35 and 1.76 for predicting no change", "least_change_taken_as_resolved": "0.95 eV"}, "conduction offset": {"bar": "missed, with a mean error in a change of 0.70 eV, against a bar of 0.35 and 1.42 for predicting no change", "least_change_taken_as_resolved": "0.95 eV"}}}, "known_limit": "Our DFT code often warns that a k-mesh, which is shifted off Γ, lacks the crystal's symmetry. For 107 bulk crystals with that warning, the HSE06 gaps were within 0.1 eV of VASP's. Its effect on the slabs is untested.", "warnings": ["Under this face, ScAlN₂'s ordered cell has planes with unlike shares of Sc and Al, where a random alloy's are alike. So its bare levels and the values belong to this ordering and ending, and needn't be the alloy's.", "ScAlN₂ is a small ordered cell, which stands for a crystal whose mixed atoms are usually disordered. Its gap and band edges may differ from a random one's by a few tenths of an eV.", "Nothing tests how far the two crystals would react in time, or whether this interface could be grown. Other faces, endings or oxygen contents can give very different values."], "caution": "Some of these results are doubtful; see the notes after them.", "substrate": {"formula": "GeTe", "space_group": "R3m", "lattice_lengths_A": [4.177, 4.177, 10.751], "face": "(11-20)", "cells_in_the_ending": 1, "outer_planes_before_relaxing": "GeTe, GeTe at 2.1 Å", "on_the_relaxed_bare_face": "each element's outermost atom lies at a depth of 0.0 Å for Te and 0.2 Å for Ge", "hse06_gap_eV": 0.6, "r2scan_rvv10_gap_without_spin_orbit_coupling_eV": 0.55, "spin_orbit_coupling_included": true, "bare_ionisation_energy_eV": 4.68, "bare_electron_affinity_eV": 4.08}, "film": {"formula": "ScAlN2", "space_group": "Pmc2_1", "lattice_lengths_A": [3.322, 5.916, 4.934], "face": "(010)", "cells_in_the_ending": 1, "outer_planes_before_relaxing": "ScN, AlN at 1.0 Å, AlN at 2.8 Å", "on_the_relaxed_bare_face": "each element's outermost atom lies at a depth of 0.0 Å for Sc, 0.0 Å for N and 0.8 Å for Al", "note": "The lattice lengths are the unstrained crystal's, and the bare levels the strained film's.", "hse06_gap_eV": 4.21, "r2scan_rvv10_gap_without_spin_orbit_coupling_eV": 3.37, "spin_orbit_coupling_included": false, "bare_ionisation_energy_eV": 4.62, "bare_electron_affinity_eV": 0.41}, "fit": "3 cells of ScAlN₂(010) on 2 of GeTe(11-20), with [10-1] along [2-201], in 51.9 Å² and 140 atoms; the film is strained by +4.4% and +1.0% in the plane and −2.6% along its normal", "values": {"valence_offset_eV": -2.2, "conduction_offset_eV": 1.41, "work_of_separation_J_per_m2": 1.55, "shortest_distance_across_A": 1.91, "interface_dipole_eV": -2.26, "alignment": "straddling (type I), with the lower conduction edge in GeTe and the higher valence edge in GeTe"}, "standard_errors": {}, "definitions": {"valence_offset_eV": "The film's valence edge less the substrate's.", "conduction_offset_eV": "The film's conduction edge less the substrate's.", "work_of_separation_J_per_m2": "The energy to part the interface into two relaxed slabs, with the film still strained.", "shortest_distance_across_A": "The shortest distance between an atom of the substrate and one of the film.", "interface_dipole_eV": "How far joining raises the film's levels against the substrate's, from where a common vacuum level puts them."}, "search": ["the learned potential PET-MAD, with D3's dispersion, relaxed 32 placings, and has a work of separation of 1.57 J/m² for this one", "GeTe ends, before relaxing and in one cell of its face, in GeTe, GeTe at 2.1 Å", "ScAlN₂ ends, before relaxing and in one cell of its face, in ScN, AlN at 1.0 Å, AlN at 2.8 Å", "ScAlN₂'s indices are on its ordered cell's axes, and its (010) is the (10-10) face of its parent wurtzite"], "other_endings": [], "bonding": "shortest distance across 1.91 Å (N–Ge, the film's atom first); contacts within 1.17 times their covalent radii and 0.7 Å of both atoms' shortest: N–Ge 3.9 per nm² at 1.91–1.96 Å, Sc–Te 7.7 per nm² at 2.96–3.24 Å", "structure": {"cell_A": [[0.281, 6.002, 0.0], [-8.639, 0.0, 0.0], [0.0, 0.0, 57.6]], "symbols": "Ge Te Ge Te Ge Te Ge Te Ge Te Ge Te Ge Te Ge Te Ge Te Ge Te Ge Te Ge Te Ge Te Ge Te Ge Te Ge Te Ge Te Ge Te Ge Te Ge Te Ge Te Ge Te Sc N Al N N Al N Sc Sc N Al N N Al N Sc Sc N Al N N Al N Sc Sc N Al N N Al N Sc Sc N Al N N Al N Sc Sc N Al N N Al N Sc Sc N Al N N Al N Sc Sc N Al N N Al N Sc Sc N Al N N Al N Sc Sc N Al N N Al N Sc Sc N Al N N Al N Sc Sc N Al N N Al N Sc", "substrate_atoms": 44, "positions_from_the_learned_potential_A": [[-0.3, 0.07, 6.99], [-0.21, 2.76, 6.72], [-2.24, 2.94, 8.6], [-2.24, 5.78, 8.8], [-0.09, 0.08, 11.07], [-0.18, 2.79, 10.99], [-2.04, 2.99, 13.05], [-2.19, 5.79, 13.05], [0.26, 5.99, 15.14], [-0.17, 2.79, 15.14], [-2.04, 2.99, 17.23], [-2.19, 5.79, 17.23], [0.26, 5.99, 19.32], [-0.17, 2.79, 19.32], [-2.04, 2.99, 21.41], [-2.19, 5.79, 21.41], [-0.23, 0.06, 23.87], [-0.19, 2.85, 23.49], [-2.14, 3.23, 25.51], [-2.25, 5.96, 25.55], [-0.25, 0.88, 28.3], [-0.11, 3.42, 27.52], [-4.62, 0.07, 6.99], [-4.53, 2.76, 6.72], [-6.56, 2.94, 8.6], [-6.56, 5.78, 8.8], [-4.41, 0.08, 11.07], [-4.5, 2.79, 10.99], [-6.36, 2.99, 13.05], [-6.51, 5.79, 13.05], [-4.06, 5.99, 15.14], [-4.49, 2.79, 15.14], [-6.36, 2.99, 17.23], [-6.51, 5.79, 17.23], [-4.06, 5.99, 19.32], [-4.49, 2.79, 19.32], [-6.36, 2.99, 21.41], [-6.51, 5.79, 21.41], [-4.35, 0.01, 23.49], [-4.47, 2.77, 23.49], [-6.46, 2.82, 25.59], [-6.97, 0.14, 26.23], [-4.74, 5.4, 28.37], [-4.51, 2.91, 27.52], [-5.07, 5.32, 50.88], [-6.89, 2.91, 50.86], [-5.22, 2.3, 50.1], [-4.04, 3.82, 49.97], [-5.57, 1.82, 48.3], [-6.72, 0.34, 48.19], [-5.3, 4.99, 47.35], [-6.63, 3.27, 47.31], [-5.1, 5.28, 45.25], [-6.83, 2.99, 45.21], [-5.18, 2.34, 44.34], [-4.04, 3.84, 44.23], [-5.57, 1.84, 42.58], [-6.72, 0.34, 42.47], [-5.3, 4.99, 41.6], [-6.63, 3.28, 41.56], [-5.1, 5.28, 39.49], [-6.83, 2.99, 39.45], [-5.18, 2.34, 38.58], [-4.04, 3.84, 38.47], [-5.57, 1.84, 36.82], [-6.72, 0.34, 36.71], [-5.3, 4.99, 35.83], [-6.63, 3.28, 35.8], [-5.11, 5.31, 33.77], [-6.83, 3.0, 33.68], [-5.19, 2.35, 32.82], [-4.07, 3.86, 32.77], [-5.52, 1.83, 31.02], [-6.69, 0.32, 30.96], [-5.4, 4.9, 30.11], [-6.73, 3.12, 29.95], [-2.28, 3.32, 50.88], [-4.1, 0.91, 50.86], [-2.43, 0.29, 50.1], [-1.26, 1.82, 49.97], [-2.51, 5.82, 48.3], [-3.65, 4.34, 48.19], [-2.51, 2.99, 47.35], [-3.85, 1.27, 47.31], [-2.31, 3.28, 45.25], [-4.04, 0.99, 45.21], [-2.4, 0.34, 44.34], [-1.25, 1.84, 44.23], [-2.5, 5.84, 42.58], [-3.65, 4.34, 42.47], [-2.51, 2.99, 41.6], [-3.85, 1.28, 41.56], [-2.31, 3.28, 39.49], [-4.04, 0.99, 39.45], [-2.4, 0.34, 38.58], [-1.25, 1.84, 38.47], [-2.5, 5.84, 36.82], [-3.65, 4.34, 36.71], [-2.51, 2.99, 35.83], [-3.85, 1.28, 35.8], [-2.32, 3.26, 33.74], [-4.04, 1.01, 33.68], [-2.4, 0.32, 32.82], [-1.23, 1.78, 32.76], [-2.55, 5.9, 31.01], [-3.71, 4.39, 31.04], [-2.43, 3.11, 30.29], [-3.72, 1.49, 30.02], [-8.13, 1.32, 50.88], [-1.03, 4.91, 50.86], [-8.0, 4.3, 50.1], [-6.83, 5.82, 49.97], [-8.36, 3.82, 48.3], [-0.86, 2.34, 48.19], [-8.36, 0.99, 47.35], [-0.78, 5.27, 47.31], [-8.17, 1.28, 45.25], [-0.98, 4.99, 45.21], [-7.97, 4.34, 44.34], [-6.82, 5.84, 44.23], [-8.36, 3.84, 42.58], [-0.86, 2.34, 42.47], [-8.36, 0.99, 41.6], [-0.78, 5.28, 41.56], [-8.17, 1.28, 39.49], [-0.98, 4.99, 39.45], [-7.97, 4.34, 38.58], [-6.82, 5.84, 38.47], [-8.36, 3.84, 36.82], [-0.86, 2.34, 36.71], [-8.36, 0.99, 35.83], [-0.78, 5.28, 35.8], [-8.14, 1.28, 33.76], [-0.99, 4.96, 33.67], [-7.97, 4.35, 32.81], [-6.82, 5.85, 32.71], [-8.34, 3.82, 31.06], [-0.82, 2.28, 31.05], [-8.21, 1.11, 30.06], [-1.13, 4.8, 29.96]], "relaxed_positions_A": [[-0.3, 0.07, 6.99], [-0.21, 2.76, 6.72], [-2.24, 2.94, 8.6], [-2.24, 5.78, 8.8], [-0.09, 0.08, 11.07], [-0.18, 2.79, 10.99], [-2.04, 2.99, 13.05], [-2.19, 5.79, 13.05], [0.26, 5.99, 15.14], [-0.17, 2.79, 15.14], [-2.04, 2.99, 17.23], [-2.19, 5.79, 17.23], [0.26, 5.99, 19.32], [-0.17, 2.79, 19.32], [-2.04, 2.99, 21.41], [-2.19, 5.79, 21.41], [-0.41, 0.02, 23.45], [-0.17, 2.77, 23.45], [-2.14, 3.19, 25.43], [-2.22, 5.91, 25.51], [-0.26, 0.88, 28.35], [-0.12, 3.42, 27.56], [-4.62, 0.07, 6.99], [-4.53, 2.76, 6.72], [-6.56, 2.94, 8.6], [-6.56, 5.78, 8.8], [-4.41, 0.08, 11.07], [-4.5, 2.79, 10.99], [-6.36, 2.99, 13.05], [-6.51, 5.79, 13.05], [-4.06, 5.99, 15.14], [-4.49, 2.79, 15.14], [-6.36, 2.99, 17.23], [-6.51, 5.79, 17.23], [-4.06, 5.99, 19.32], [-4.49, 2.79, 19.32], [-6.36, 2.99, 21.41], [-6.51, 5.79, 21.41], [-4.35, -0.0, 23.5], [-4.48, 2.78, 23.51], [-6.47, 2.75, 25.68], [-6.9, 0.09, 26.5], [-4.68, 5.39, 28.4], [-4.51, 2.87, 27.56], [-5.06, 5.31, 50.91], [-6.88, 2.91, 50.89], [-5.21, 2.29, 50.13], [-4.04, 3.81, 50.0], [-5.57, 1.82, 48.33], [-6.71, 0.33, 48.22], [-5.29, 4.98, 47.38], [-6.63, 3.27, 47.34], [-5.09, 5.27, 45.28], [-6.82, 2.99, 45.24], [-5.18, 2.34, 44.37], [-4.03, 3.83, 44.26], [-5.56, 1.83, 42.61], [-6.71, 0.34, 42.5], [-5.29, 4.99, 41.63], [-6.62, 3.27, 41.59], [-5.09, 5.27, 39.52], [-6.82, 2.99, 39.48], [-5.18, 2.34, 38.61], [-4.03, 3.83, 38.5], [-5.56, 1.83, 36.85], [-6.71, 0.34, 36.74], [-5.29, 4.99, 35.87], [-6.62, 3.27, 35.83], [-5.1, 5.3, 33.79], [-6.82, 2.99, 33.73], [-5.18, 2.35, 32.83], [-4.06, 3.86, 32.8], [-5.51, 1.84, 31.04], [-6.68, 0.32, 30.98], [-5.4, 4.9, 30.15], [-6.7, 3.15, 29.94], [-2.27, 3.31, 50.91], [-4.09, 0.91, 50.89], [-2.42, 0.29, 50.13], [-1.25, 1.81, 50.0], [-2.5, 5.82, 48.33], [-3.64, 4.33, 48.22], [-2.5, 2.98, 47.38], [-3.84, 1.27, 47.34], [-2.31, 3.27, 45.28], [-4.03, 0.99, 45.24], [-2.39, 0.34, 44.37], [-1.24, 1.83, 44.26], [-2.5, 5.83, 42.61], [-3.64, 4.34, 42.5], [-2.5, 2.99, 41.63], [-3.84, 1.27, 41.59], [-2.31, 3.27, 39.52], [-4.03, 0.99, 39.48], [-2.39, 0.34, 38.61], [-1.24, 1.83, 38.5], [-2.5, 5.83, 36.85], [-3.64, 4.34, 36.74], [-2.5, 2.99, 35.87], [-3.84, 1.27, 35.83], [-2.31, 3.26, 33.76], [-4.03, 1.0, 33.73], [-2.38, 0.32, 32.85], [-1.21, 1.79, 32.81], [-2.53, 5.9, 31.06], [-3.69, 4.38, 31.06], [-2.42, 3.1, 30.35], [-3.7, 1.47, 30.04], [-8.12, 1.31, 50.91], [-1.03, 4.91, 50.89], [-7.99, 4.29, 50.13], [-6.82, 5.82, 50.0], [-8.35, 3.82, 48.33], [-0.85, 2.33, 48.22], [-8.35, 0.98, 47.38], [-0.77, 5.27, 47.34], [-8.16, 1.27, 45.28], [-0.97, 4.99, 45.24], [-7.96, 4.34, 44.37], [-6.82, 5.83, 44.26], [-8.35, 3.83, 42.61], [-0.86, 2.34, 42.5], [-8.35, 0.99, 41.63], [-0.77, 5.27, 41.59], [-8.16, 1.27, 39.52], [-0.97, 4.99, 39.48], [-7.96, 4.34, 38.61], [-6.82, 5.83, 38.5], [-8.35, 3.83, 36.85], [-0.86, 2.34, 36.74], [-8.35, 0.99, 35.87], [-0.77, 5.27, 35.83], [-8.13, 1.28, 33.78], [-0.98, 4.96, 33.72], [-7.95, 4.35, 32.83], [-6.8, 5.85, 32.75], [-8.32, 3.81, 31.08], [-0.81, 2.28, 31.07], [-8.24, 1.05, 30.14], [-1.09, 4.83, 30.0]], "largest_force_eV_per_A": 0.062}, "notes_on_the_results": {"warnings": ["The comparison with measurements had no search of the whole zone, and took every spin–orbit shift from r²SCAN, so it doesn't test how the edges of GeTe are found here."]}, "run_times": ["structure search with the learned potential PET-MAD and D3 (140 atoms): 835 s on 16 vCPUs (AMD EPYC).", "r²SCAN+rVV10 potentials and edges of a bulk crystal in our DFT code, 2 runs (2 to 8 atoms): 4 to 11 s each on 16 vCPUs (AMD EPYC).", "HSE06 band edges of a bulk crystal in our DFT code, 2 runs (2 to 8 atoms): 5 to 11 s each on 16 vCPUs (AMD EPYC).", "r²SCAN+rVV10 relaxation of a slab in our DFT code, 3 runs (44 to 140 atoms): 92 to 1,704 s each on 16 vCPUs (Intel Xeon).", "r²SCAN+rVV10 single point of a slab in our DFT code, 3 runs (44 to 140 atoms): 49 to 539 s each on 16 vCPUs (Intel Xeon).", "HSE06 band edges of GeTe, at listed points and over the zone, in our DFT code (2 atoms): 11 s on 16 vCPUs (AMD EPYC).", "HSE06 band edges of GeTe over the zone, without and with spin–orbit coupling, each started from r²SCAN, in our DFT code (2 atoms): 110 s on 16 vCPUs (Intel Xeon).", "HSE06 band edges of ScAlN₂, at listed points and over the zone, in our DFT code (8 atoms): 7 s on 16 vCPUs (Intel Xeon)."]}